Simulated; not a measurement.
{"material": "P4/nmm Bi₂OS₂(001) on Pnma SrZrO₃(010)", "family": "junctions of semiconductors and insulators", "design": {"substrate": "SrZrO3", "film": "Bi2OS2", "fit": 1}, "method": "One abrupt interface between two stoichiometric slabs in vacuum, at 0 K, with the film strained to the substrate. Indices are on the axes of each space group's standard setting. Each crystal was relaxed beforehand in r²SCAN+rVV10 in VASP. The learned potential PET-MAD ranked its faces and endings, and with D3 chose the arrangement, and but for magnetic metals and some other magnets set the film's thinning and inner displacements and each slab's far face, which DFT holds as they are. r²SCAN+rVV10 in our DFT code (PAW, 480 eV, dipole correction) relaxed up to 6 Å on each side of the interface, and the same atoms of each slab alone, for up to three pairs of endings. The values are those of the pair with the highest work of separation less the cost of its two cuts, which is the potential's less what the bare slabs gain in DFT. Band edges are those of the unstrained bulk crystals in HSE06, plus any spin–orbit shift, lined up by the atoms' potentials in each slab's middle, and followed to the interface along any field there. The spin–orbit shifts of Bi₂OS₂ are HSE06's own, on that build. They're how far the whole zone's edges move, against the mean potential, when the coupling is turned on. The spin–orbit shifts of SrZrO₃ are from r²SCAN in VASP.", "check_against_measurements": {"summary": "The valence offsets were compared with published measurements on 103 pairs, whatever face was measured, and the conduction offsets on 40, many of them derived from measured gaps. They were 0.91 and 0.93 eV off (root mean square). Half of the valence offsets were within 0.38 eV, but 19 missed by over 1 eV, and the worst by 3.9 eV. Sorted afterwards, those with a face that is said to be made neutral by a partly filled plane, or with a warning of a field, did no better than predicting no change, and those with a gap of over 6 eV were about 1.2 eV off. The work and the dipole are unchecked. About a fifth of the library was added after this comparison: most of its magnets, ordered alloys and semimetals, every crystal of over 24 atoms, and those with Pr, Nd or a noble gas.", "properties": {"valence offset": {"bar": "missed, with a mean error in a change of 0.92 eV, against a bar of 0.35 and 1.76 for predicting no change", "least_change_taken_as_resolved": "0.95 eV"}, "conduction offset": {"bar": "missed, with a mean error in a change of 0.70 eV, against a bar of 0.35 and 1.42 for predicting no change", "least_change_taken_as_resolved": "0.95 eV"}}}, "warnings": ["Nothing tests how far the two crystals would react in time, or whether this interface could be grown. Other faces, endings or oxygen contents can give very different values."], "caution": "Some of these results are doubtful; see the notes after them.", "substrate": {"formula": "SrZrO3", "space_group": "Pnma", "lattice_lengths_A": [5.826, 8.203, 5.782], "face": "(010)", "cells_in_the_ending": 1, "outer_planes_before_relaxing": "O₂, Zr₂ at 0.3 Å, O₂ at 0.6 Å, Sr₂O₂ at 2.4 Å", "on_the_relaxed_bare_face": "each element's outermost atom lies at a depth of 0.0 Å for O, 0.3 Å for Zr and 2.1 Å for Sr", "hse06_gap_eV": 5.3, "r2scan_rvv10_gap_without_spin_orbit_coupling_eV": 4.28, "spin_orbit_coupling_included": true, "bare_ionisation_energy_eV": 6.74, "bare_electron_affinity_eV": 1.44}, "film": {"formula": "Bi2OS2", "space_group": "P4/nmm", "lattice_lengths_A": [3.951, 3.951, 13.92], "face": "(001)", "cells_in_the_ending": 1, "outer_planes_before_relaxing": "S, Bi at 0.4 Å, S at 2.9 Å", "on_the_relaxed_bare_face": "each element's outermost atom lies at a depth of 0.0 Å for S, 0.3 Å for Bi and 5.2 Å for O", "note": "The lattice lengths are the unstrained crystal's, and the bare levels the strained film's.", "hse06_gap_eV": 0.66, "r2scan_rvv10_gap_without_spin_orbit_coupling_eV": 1.16, "spin_orbit_coupling_included": true, "bare_ionisation_energy_eV": 5.39, "bare_electron_affinity_eV": 4.72}, "fit": "2 cells of Bi₂OS₂(001) on 1 of SrZrO₃(010), with [1-10] along [001], in 33.7 Å² and 90 atoms; the film is strained by +4.3% and +3.5% in the plane and −2.2% along its normal", "values": {"valence_offset_eV": 1.99, "conduction_offset_eV": -2.65, "work_of_separation_J_per_m2": 1.17, "shortest_distance_across_A": 2.75, "interface_dipole_eV": 0.64, "alignment": "straddling (type I), with the lower conduction edge in Bi₂OS₂ and the higher valence edge in Bi₂OS₂"}, "standard_errors": {}, "definitions": {"valence_offset_eV": "The film's valence edge less the substrate's.", "conduction_offset_eV": "The film's conduction edge less the substrate's.", "work_of_separation_J_per_m2": "The energy to part the interface into two relaxed slabs, with the film still strained.", "shortest_distance_across_A": "The shortest distance between an atom of the substrate and one of the film.", "interface_dipole_eV": "How far joining raises the film's levels against the substrate's, from where a common vacuum level puts them."}, "search": ["the learned potential PET-MAD, with D3's dispersion, relaxed 32 placings of 2 pairs of endings, and has a work of separation of 1.23 J/m² for this one", "SrZrO₃ ends, before relaxing and in one cell of its face, in O₂, Zr₂ at 0.3 Å, O₂ at 0.6 Å, Sr₂O₂ at 2.4 Å", "Bi₂OS₂ ends, before relaxing and in one cell of its face, in S, Bi at 0.4 Å, S at 2.9 Å"], "other_endings": ["in the same DFT with SrZrO₃ ending in Sr₂O₂, O₂ at 1.7 Å, Zr₂ at 2.1 Å, O₂ at 2.4 Å, which ranks 0.29 J/m² behind: valence offset +1.79 eV, conduction offset −2.85 eV, dipole +1.91 eV and work of separation 0.88 J/m², with a bare ionisation energy of 5.27 eV for SrZrO₃ and Bi–O nearest across (its joined cell's furthest atom, of S, moved 0.25 Å)"], "bonding": "shortest distance across 2.75 Å (S–Zr, the film's atom first); contacts within 1.17 times their covalent radii and 0.7 Å of both atoms' shortest: S–Zr 5.9 per nm² at 2.75 Å", "structure": {"cell_A": [[5.782, 0.0, 0.0], [0.0, 5.826, 0.0], [0.0, 0.0, 60.48]], "symbols": "Sr Sr O O O O Zr Zr O O Sr Sr O O O O Zr Zr O O Sr Sr O O O O Zr Zr O O Sr Sr O O O O Zr Zr O O Sr Sr O O O O Zr Zr O O S Bi S Bi O O Bi S Bi S S Bi S Bi O O Bi S Bi S S Bi S Bi O O Bi S Bi S S Bi S Bi O O Bi S Bi S", "substrate_atoms": 50, "positions_from_the_learned_potential_A": [[3.01, 0.24, 7.97], [5.67, 3.15, 7.97], [3.27, 2.74, 7.82], [5.4, 5.65, 7.82], [1.16, 1.74, 9.57], [1.73, 4.65, 9.57], [0.01, 0.02, 9.82], [2.88, 2.93, 9.82], [4.62, 4.08, 10.13], [4.06, 1.17, 10.12], [2.91, 5.64, 11.93], [5.76, 2.73, 11.93], [2.48, 3.03, 11.92], [0.41, 0.12, 11.92], [4.12, 1.24, 13.65], [4.55, 4.15, 13.65], [2.89, 2.91, 13.96], [0.0, 0.0, 13.96], [1.66, 4.59, 14.27], [1.23, 1.67, 14.27], [2.86, 0.18, 16.01], [0.04, 3.09, 16.01], [3.31, 2.81, 16.01], [5.36, 5.72, 16.01], [1.23, 1.67, 17.75], [1.66, 4.59, 17.75], [0.0, 0.0, 18.06], [2.89, 2.91, 18.06], [4.55, 4.15, 18.37], [4.12, 1.24, 18.37], [2.93, 5.65, 20.11], [5.75, 2.74, 20.11], [2.47, 3.02, 20.11], [0.42, 0.11, 20.11], [4.13, 1.25, 21.81], [4.54, 4.17, 21.81], [2.89, 2.91, 22.16], [5.78, 5.82, 22.16], [1.66, 4.59, 22.47], [1.23, 1.67, 22.47], [2.84, 0.16, 24.28], [0.05, 3.07, 24.28], [3.31, 2.81, 24.2], [5.36, 5.73, 24.2], [1.31, 1.57, 25.92], [1.58, 4.48, 25.92], [5.73, 0.03, 26.2], [2.94, 2.95, 26.2], [4.56, 4.14, 26.42], [4.11, 1.22, 26.43], [2.8, 0.19, 52.66], [0.04, 5.73, 52.45], [5.76, 0.09, 49.99], [2.85, 0.31, 48.71], [1.42, 1.64, 47.5], [1.42, 4.54, 47.51], [5.73, 0.29, 46.3], [2.87, 0.12, 45.0], [2.9, 0.06, 42.5], [5.7, 0.26, 42.22], [2.81, 0.24, 39.18], [0.0, 0.04, 38.9], [5.76, 0.12, 36.4], [2.85, 0.31, 35.1], [1.42, 1.64, 33.89], [1.42, 4.54, 33.9], [5.73, 0.29, 32.7], [2.93, 0.09, 31.39], [2.9, 0.14, 28.9], [0.15, 5.8, 28.94], [5.69, 3.1, 52.66], [2.93, 2.82, 52.45], [2.87, 3.01, 49.99], [5.74, 3.22, 48.71], [4.31, 4.55, 47.5], [4.31, 1.63, 47.51], [2.84, 3.21, 46.3], [5.76, 3.03, 45.0], [0.01, 2.97, 42.5], [2.81, 3.17, 42.22], [5.7, 3.16, 39.18], [2.89, 2.96, 38.9], [2.87, 3.03, 36.4], [5.74, 3.22, 35.1], [4.31, 4.55, 33.89], [4.31, 1.63, 33.9], [2.84, 3.21, 32.7], [5.72, 3.0, 31.39], [5.77, 3.05, 28.9], [2.73, 2.88, 28.95]], "relaxed_positions_A": [[3.01, 0.24, 7.97], [5.67, 3.15, 7.97], [3.27, 2.74, 7.82], [5.4, 5.65, 7.82], [1.16, 1.74, 9.57], [1.73, 4.65, 9.57], [0.01, 0.02, 9.82], [2.88, 2.93, 9.82], [4.62, 4.08, 10.13], [4.06, 1.17, 10.12], [2.91, 5.64, 11.93], [5.76, 2.73, 11.93], [2.48, 3.03, 11.92], [0.41, 0.12, 11.92], [4.12, 1.24, 13.65], [4.55, 4.15, 13.65], [2.89, 2.91, 13.96], [0.0, 0.0, 13.96], [1.66, 4.59, 14.27], [1.23, 1.67, 14.27], [2.86, 0.18, 16.01], [0.04, 3.09, 16.01], [3.31, 2.81, 16.01], [5.36, 5.72, 16.01], [1.23, 1.67, 17.75], [1.66, 4.59, 17.75], [0.0, 0.0, 18.06], [2.89, 2.91, 18.06], [4.55, 4.15, 18.37], [4.12, 1.24, 18.37], [2.93, 5.65, 20.11], [5.75, 2.74, 20.11], [2.47, 3.02, 20.11], [0.42, 0.11, 20.11], [4.13, 1.25, 21.83], [4.54, 4.16, 21.83], [2.89, 2.91, 22.15], [5.78, 5.82, 22.15], [1.65, 4.58, 22.48], [1.24, 1.66, 22.48], [2.83, 0.16, 24.27], [0.06, 3.08, 24.27], [3.32, 2.81, 24.2], [5.36, 5.73, 24.2], [1.3, 1.58, 25.94], [1.59, 4.49, 25.94], [5.73, 0.03, 26.19], [2.94, 2.94, 26.19], [4.57, 4.12, 26.46], [4.1, 1.21, 26.46], [2.8, 0.19, 52.64], [0.04, 5.74, 52.44], [5.76, 0.1, 49.97], [2.85, 0.32, 48.69], [1.42, 1.64, 47.48], [1.42, 4.55, 47.49], [5.73, 0.3, 46.29], [2.87, 0.13, 44.98], [2.89, 0.07, 42.49], [5.7, 0.27, 42.2], [2.81, 0.25, 39.17], [0.0, 0.05, 38.88], [5.76, 0.13, 36.39], [2.85, 0.32, 35.08], [1.42, 1.64, 33.87], [1.42, 4.55, 33.88], [5.73, 0.3, 32.68], [2.93, 0.1, 31.38], [2.91, 0.18, 28.88], [0.15, 5.8, 28.94], [5.69, 3.11, 52.64], [2.93, 2.83, 52.44], [2.87, 3.02, 49.97], [5.74, 3.23, 48.69], [4.31, 4.56, 47.48], [4.31, 1.64, 47.49], [2.83, 3.21, 46.29], [5.76, 3.04, 44.98], [0.0, 2.98, 42.49], [2.81, 3.18, 42.2], [5.7, 3.17, 39.17], [2.89, 2.96, 38.88], [2.87, 3.04, 36.39], [5.74, 3.23, 35.08], [4.31, 4.56, 33.87], [4.31, 1.64, 33.88], [2.83, 3.21, 32.68], [5.72, 3.01, 31.38], [5.76, 3.09, 28.89], [2.74, 2.88, 28.94]], "largest_force_eV_per_A": 0.056}, "notes_on_the_results": {"warnings": ["The comparison with measurements had no search of the whole zone, and took every spin–orbit shift from r²SCAN, so it doesn't test how the edges of Bi₂OS₂ are found here."]}, "run_times": ["structure search with the learned potential PET-MAD and D3 (90 atoms): 219 s on 16 vCPUs (AMD EPYC).", "r²SCAN+rVV10 potentials and edges of a bulk crystal in our DFT code, 2 runs (10 to 20 atoms): 5 to 7 s each on 16 vCPUs (AMD EPYC).", "HSE06 band edges of a bulk crystal in our DFT code (20 atoms): 8 s on 60 vCPUs (AMD EPYC).", "HSE06 band edges of a bulk crystal in our DFT code (10 atoms): 9 s on 16 vCPUs (AMD EPYC).", "r²SCAN+rVV10 relaxation of a slab in our DFT code, 5 runs (40 to 90 atoms): 50 to 330 s each on 16 vCPUs (AMD EPYC, Intel Xeon).", "r²SCAN+rVV10 single point of a slab in our DFT code, 5 runs (40 to 90 atoms): 26 to 96 s each on 16 vCPUs (AMD EPYC).", "HSE06 band edges of SrZrO₃, at listed points and over the zone, in our DFT code (20 atoms): 13 s on 16 vCPUs (Intel Xeon).", "HSE06 band edges of Bi₂OS₂, at listed points and over the zone, in our DFT code (10 atoms): 23 s on 16 vCPUs (Intel Xeon).", "HSE06 band edges of Bi₂OS₂ over the zone, without and with spin–orbit coupling, each started from r²SCAN, in our DFT code (10 atoms): 63 s on 16 vCPUs (Intel Xeon)."]}